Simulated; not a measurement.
{"property": "segregation of a dopant, solute or vacancy to a planar fault", "host": "SiC", "host_structure": "4H", "fault": "quadruple Shockley stacking fault (4,4) on (0 0 0 1)", "guest": "Si on a site of C, neutral", "series": ["Guests on sites of C at the quadruple Shockley stacking fault (4,4) on (0 0 0 1) in 4H-SiC"], "definition": "A segregation energy is that of the cell with the guest at a site, less that with it at the reference, 13.5 Å from the fault's middle. A negative one means that the fault binds the guest. The fault's numbers are Zhdanov's, counted towards the Si face. The record is for this charge alone, which needn't be the stable one. The perfect crystal has two unlike sites, and the reference is the lower, which is cubic. Far from the fault the hexagonal one lies 0.043 eV higher in r²SCAN, and that much of such a site's energy isn't the fault's doing.", "method": "r²SCAN in VASP 6.6.1, with plane waves and PAW, in a fixed periodic cell of 288 sites, in which the faults lie 30 Å apart and the guest 10.7 Å from its images. The learned potential PET-MAD, which knows no charge, relaxed 24 starts, with the guest or its neighbours pushed off each site. r²SCAN relaxed every atom, from each ideal site, shaken and without symmetry. It took the PAW files C and Si, and our own optimiser moved the atoms. Any Bader charges are critic2's, on VASP's grid, and any moments are within the PAW spheres. The plane waves had a cutoff of 500 eV, with Gaussian smearing of 0.01 eV, and energies are taken to zero width. The k-mesh was 2×2×1, shifted off Γ. Each final structure was run with and without spin, unless it had closed shells and a gap of over 0.4 eV, and the lower state kept. HSE06 and PBEsol repeated the main sites as single points on r²SCAN's structures, at 500 and 500 eV. The structures were scaled by 1.001 for PBEsol, which brings the pure host to that functional's own volume. HSE06 began from r²SCAN's spin, at the one k-point (¼, ¼, ¼) and with a coarser grid for the orbitals, and its energies add r²SCAN's change from those to its own mesh and grid. There is no spin–orbit coupling, and no vibration or temperature. Neighbours are listed out to 2.30 Å, or to 1.22 times the nearest one's distance if that is more. The clean fault's and the perfect crystal's values are from smaller cells, with their own meshes and cutoffs.", "known_errors": "No segregation energy has been checked against a measurement. Wider or longer cells moved ten guests' energies by 0.003 eV (3%) on average, and at most by 0.019. A search with about three times the starts, and harder shakes, changed one of 32 cases drawn at random by over 0.01 eV: an interstitial H, by 0.08. None of those guests had a lone pair. Any checks and tests that are quoted were made in another program, our DFT code, on like cells. On 33 cases in semiconductors, the two programs' segregation energies differed on average by 0.005 eV (2%) in r²SCAN and 0.004 (2%) in HSE06, and at most by 0.04 of 1.5 eV.", "segregation_energy_on_the_site_nearest_the_fault's_middle_eV": {"r2SCAN": 0.034, "HSE06": 0.031, "PBEsol": 0.03}, "agreement": "The methods agree on the sign. They span 0.004, or 13% of their mean size.", "lowest_site_near_the_fault": {"height_ang": -1.58, "segregation_energy_eV": {"r2SCAN": 0.007, "HSE06": 0.008, "PBEsol": 0.008}}, "sites": [{"height_ang": 0.95, "segregation_energy_eV": {"r2SCAN": 0.034, "HSE06": 0.031, "PBEsol": 0.03}, "r2SCAN": {"without_the_guest": {"stacking": "hexagonal", "neighbours_ang": "3 Si at 1.883, 1 Si at 1.893"}, "neighbours_ang": "3 Si at 2.143, 1 Si at 2.164", "move_off_the_site_ang": 0.0, "gap_on_a_mesh_that_misses_the_band_edges_eV": 2.14}}, {"height_ang": -1.58, "segregation_energy_eV": {"r2SCAN": 0.007, "HSE06": 0.008, "PBEsol": 0.008}, "r2SCAN": {"without_the_guest": {"stacking": "cubic", "neighbours_ang": "4 Si at 1.885"}, "neighbours_ang": "4 Si at 2.146", "move_off_the_site_ang": 0.02, "gap_on_a_mesh_that_misses_the_band_edges_eV": 2.18}}, {"height_ang": 3.46, "segregation_energy_eV": {"r2SCAN": 0.022}, "r2SCAN": {"without_the_guest": {"stacking": "cubic", "neighbours_ang": "4 Si at 1.884"}, "neighbours_ang": "3 Si at 2.143, 1 Si at 2.151", "move_off_the_site_ang": 0.01, "gap_on_a_mesh_that_misses_the_band_edges_eV": 2.16}}, {"height_ang": -4.09, "segregation_energy_eV": {"r2SCAN": 0.036}, "r2SCAN": {"without_the_guest": {"stacking": "cubic", "neighbours_ang": "3 Si at 1.883, 1 Si at 1.888"}, "neighbours_ang": "3 Si at 2.143, 1 Si at 2.149", "move_off_the_site_ang": 0.01, "gap_on_a_mesh_that_misses_the_band_edges_eV": 2.15}}, {"height_ang": 13.52, "role": "the reference", "stands_at_eV": 0.0, "r2SCAN": {"without_the_guest": {"stacking": "cubic", "neighbours_ang": "4 Si at 1.885"}, "neighbours_ang": "4 Si at 2.146", "move_off_the_site_ang": 0.02, "gap_on_a_mesh_that_misses_the_band_edges_eV": 2.18}}, {"height_ang": -14.15, "segregation_energy_eV": {"r2SCAN": 0.043}, "r2SCAN": {"without_the_guest": {"stacking": "hexagonal", "neighbours_ang": "3 Si at 1.883, 1 Si at 1.892"}, "neighbours_ang": "3 Si at 2.142, 1 Si at 2.163", "move_off_the_site_ang": 0.0, "gap_on_a_mesh_that_misses_the_band_edges_eV": 2.16}}], "relaxation_volume_at_the_reference_from_the_cell's_pressure_r2SCAN_ang3": 15.7, "clean_fault_r2SCAN": {"energy_mJ_per_m2": -4.2, "expansion_along_the_normal_ang": -0.015, "volume_for_each_site_ang3": 10.31}, "perfect_crystal_r2SCAN": {"space_group": "P6_3mc (186)", "unstrained_cell_to_which_the_indices_refer": {"a_ang": 3.076, "b_ang": 3.076, "c_ang": 10.071, "alpha": 90.0, "beta": 90.0, "gamma": 120.0}, "bulk_modulus_at_fixed_shape_and_sites_GPa": 228, "unstrained_gap_on_its_own_denser_mesh_eV": 2.61}, "structures_r2SCAN": {"about": "The atoms are those nearest the guest, in Å from it, with z along the fault's normal.", "cell_ang": [[9.228, -5.328, 0.0], [0.0, 10.655, 0.0], [0.0, 0.0, 30.199]], "at_a_height_of_0.95_ang": ["Si 0.000 0.000 0.000", "Si 1.747 -1.008 0.721", "Si -1.747 -1.009 0.721", "Si 0.000 2.018 0.721", "Si 0.000 0.000 -2.164", "C 1.567 2.730 -0.004", "C 3.148 -0.008 -0.004", "C -1.581 -2.722 -0.005", "C 1.581 -2.722 -0.004", "C -3.148 -0.008 -0.005", "C -1.567 2.730 -0.004", "C -1.578 -0.911 2.587", "C 0.000 1.822 2.587", "C 1.578 -0.911 2.587", "C -1.576 -0.910 -2.607", "C 0.000 1.820 -2.607", "C 1.576 -0.910 -2.607"], "at_the_reference": ["Si 0.000 0.000 0.000", "Si -1.744 1.007 0.742", "Si 0.000 -2.014 0.742", "Si 1.744 1.007 0.742", "Si 0.000 0.000 -2.147", "C -1.578 -0.911 -2.564", "C 1.577 -0.911 -2.564", "C 0.000 1.822 -2.564", "C 1.575 2.727 0.022", "C 3.149 0.001 0.022", "C -1.574 -2.727 0.022", "C 1.574 -2.727 0.022", "C -3.149 0.001 0.022", "C -1.575 2.727 0.022", "Si 0.000 0.000 3.162", "C -1.577 0.911 2.613", "C 0.000 -1.821 2.613", "C 1.578 0.911 2.612"]}, "run_times": ["r²SCAN relaxation of the perfect crystal, in VASP (8 atoms): 614 s on 16 vCPUs (AMD EPYC).", "r²SCAN relaxation of a fault, with single points of it and of the perfect crystal, in VASP (24 atoms): 314 s on 32 vCPUs (AMD EPYC).", "a search of a guest's sites and forms on the learned potential PET-MAD (288 atoms): 237 s on 16 vCPUs (AMD EPYC).", "r²SCAN runs of the wide cell without a guest, in VASP, 2 runs (288 atoms): 873 to 7,071 s each on 32 vCPUs (AMD EPYC).", "r²SCAN relaxation and single point of a guest at one site, in VASP, 6 runs (288 atoms): 3,971 to 7,055 s each on 32 vCPUs (AMD EPYC, Intel Xeon).", "HSE06 single points on r²SCAN's structures, in VASP, 3 runs (288 atoms): 2,295 to 3,387 s each on 32 vCPUs (AMD EPYC, Intel Xeon).", "PBEsol search for the perfect crystal's volume, in VASP (8 atoms): 41 s on 16 vCPUs (AMD EPYC).", "PBEsol single points on r²SCAN's structures, in VASP, 3 runs (288 atoms): 438 to 566 s each on 32 vCPUs (AMD EPYC)."]}